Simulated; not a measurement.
{"property": "nucleation of a metal on a surface: a small cluster, flat against heaped", "metal": "Zn", "atoms": 2, "substrate": "monolayer h-BN", "series": ["Zn clusters on monolayer h-BN, by the number of atoms", "Clusters of 2 atoms on monolayer h-BN, by the metal", "Clusters of 2 Zn atoms, by the substrate"], "slab": "It's one free-standing layer. Its cell has 50 atoms.", "method": "Plane-wave PAW DFT, with a dipole correction, a 2×2 k-mesh and 0.03 eV of Gaussian smearing, from which the energies are extrapolated to none. r²SCAN+rVV10 (cutoff 510 eV) chose the structures. PBEsol (510 eV) and rev-vdW-DF2 (510 eV) relaxed those again wherever they give a value, with no wider search. Each of these has its own lattice constant. HSE06+D3(BJ) (510 eV) gives single points on r²SCAN+rVV10's structures. In the DFT code each final energy had a search for lower electronic states with collinear spins, which doesn't try every magnetic order. There is no spin–orbit, zero-point or thermal term, and no vibrations were calculated. The free atom is in each method's lowest state, which needn't be the real atom's.", "search": "The learned potentials PET-MAD-S v1.6.0 and PET-OMat-S v1.0.0 (with D3) and a third one relaxed 350 random, grown and altered starts, and any that split or came within 4.3 Å of its periodic image was dropped. r²SCAN+rVV10 at 450 eV on a 1×1 k-mesh shifted off Γ began to relax 6 of their low structures, and went on with 4, of which 2 had the full settings. A potential also chose some of the relaxations' steps, but every structure here ends on DFT's own forces (at most 0.06 eV/Å, or 0.08 in the other relaxed methods).", "definitions": "A cluster is heaped if an atom sits on top of others, or stands over 1.2 Å above one and clearly further from the slab, so an upright one counts. Any other is called flat, and can be tilted, puckered or even three-dimensional. Either may be a saddle. One under which a bond of the slab has parted counts apart, as reacted. Reactions, alloying and defects weren't searched for. But for their difference, the energies are of the lower of flat and heaped, and a positive binding is a gain.", "known_errors": "This method missed our own marks against measurements. In r²SCAN+rVV10, dimers' binding on metals had a median error of 47% (0.09 eV; always guessing the measured median gives 34%), too strong in 6 of 14, with the right sign in 10 of 11 changes over 0.1 eV. Lone atoms' binding, nearly all on metals, had a median error of 26% (0.53 eV; always guessing the measured median gives 15%), too strong in 21 of 26, with the right sign in 48 of 62 changes over 0.1 eV. Whether the flat cluster of six is the lower gave the observed wetting in 50 of 59 pairs, and wrongly said 'wets' in 9 and 'does not wet' in 0, while guessing that metals alone are wetted gets 50. No nitride, silica or passivated face was among these. A search of twice the effort from another seed, on 25 random pairs of this sort, ended over 0.1 eV lower for 8 of 129 structures and as much higher for 1 (by at most 1.2 eV, or 11% of that one's binding against free atoms). It found 6 forms that the first hadn't, and missed 3. With a denser mesh (and a metal one layer thicker) or a wider sheet, the binding per atom of 12 clusters of four against free atoms moved by at most 0.09 eV (2%). Heaped less flat moved by at most 0.11 eV (10% of its mean size), but for one case whose new search missed the lowest heap, by 2.0 eV.", "energies_eV": {"binding per atom, against lone adatoms": {"r²SCAN+rVV10": 0.05, "PBEsol": 0.06, "rev-vdW-DF2": 0.01, "HSE06+D3(BJ)": 0.04}, "binding of the last atom, against a lone adatom": {"r²SCAN+rVV10": 0.09, "PBEsol": 0.13, "rev-vdW-DF2": 0.03, "HSE06+D3(BJ)": 0.09}, "energy per atom over the bulk metal": {"r²SCAN+rVV10": 1.5, "PBEsol": 1.47, "rev-vdW-DF2": 0.97}, "binding per atom, against free atoms": {"r²SCAN+rVV10": 0.19, "PBEsol": 0.11, "rev-vdW-DF2": 0.14, "HSE06+D3(BJ)": 0.27}}, "agreement_on_the_sign": {"binding per atom, against lone adatoms": "too close to tell, as a value is within 0.04 eV of zero"}, "forms_not_found": {"heaped": "The potentials' search gave no heaped structure, so DFT tried none."}, "structures_in_r²SCAN+rVV10": {"surface_cell_ang": [[12.5, 0.0], [6.25, 10.82]], "flat": {"shape": "a line", "raised_atoms": 0, "distances_between_neighbours_ang": [3.01], "each_atom's_nearest_in_the_slab_ang": ["B 3.30", "B 3.45"], "heights_over_the_clean_slab's_highest_atom_but_H_ang": [3.24, 3.22], "largest_move_of_a_slab_atom_but_H_ang": 0.05, "bader_charge_e": 0.04, "atoms'_Hirshfeld_moments_muB": [0.0, 0.0], "moment_of_the_cell_muB": 0.0, "highest_filled_and_lowest_empty_level_on_the_mesh_from_the_vacuum_eV": [-5.33, -1.75], "binding_within_the_cluster_lifted_off_and_frozen_eV": 0.08, "binding_of_that_frozen_cluster_to_the_slab_eV": 0.3, "distance_to_its_periodic_image_ang": 9.6, "atoms_from_its_middle_ang": ["Zn -0.44 -1.44 0.01", "Zn 0.44 1.44 -0.01"], "nearest_slab_atoms_ang": ["B -0.64 -1.83 -3.26", "B 0.61 0.34 -3.27", "N -0.64 1.06 -3.27", "N 0.61 -1.10 -3.28", "N 1.86 1.06 -3.26", "B -0.64 2.51 -3.25", "N -1.89 -1.10 -3.26", "B 1.86 2.50 -3.24", "N 0.61 3.23 -3.24", "N -0.64 -3.27 -3.24"]}}, "states_in_HSE06+D3(BJ)": {"flat": {"moment_of_the_cell_muB": 0.0, "highest_filled_and_lowest_empty_level_on_the_mesh_from_the_vacuum_eV": [-5.34, -1.56]}, "clean slab": {"band_edges_from_the_vacuum_on_a_3x3_mesh_through_Gamma_eV": [-6.57, -0.9]}}, "lone_adatom": {"binding_against_the_free_atom_eV": {"r²SCAN+rVV10": 0.14, "PBEsol": 0.05, "rev-vdW-DF2": 0.12, "HSE06+D3(BJ)": 0.23}, "in_r²SCAN+rVV10": {"each_atom's_nearest_in_the_slab_ang": ["B 3.54"], "heights_over_the_clean_slab's_highest_atom_but_H_ang": [3.23], "largest_move_of_a_slab_atom_but_H_ang": 0.03, "bader_charge_e": 0.02, "atoms'_Hirshfeld_moments_muB": [0.0], "moment_of_the_cell_muB": 0.0, "highest_filled_and_lowest_empty_level_on_the_mesh_from_the_vacuum_eV": [-6.09, -1.13]}}, "free_atom's_unpaired_electrons": {"r²SCAN+rVV10": 0.0, "PBEsol": 0.0, "rev-vdW-DF2": 0.0, "HSE06+D3(BJ)": 0.0}, "bulk_metal_cohesive_energy_eV": {"r²SCAN+rVV10": 1.69, "PBEsol": 1.58, "rev-vdW-DF2": 1.1}, "clean_slab_in_r²SCAN+rVV10": {"band_edges_from_the_vacuum_on_a_3x3_mesh_through_Gamma_eV": [-6.04, -0.84]}, "run_times": ["relaxations with a learned potential, and not DFT, 4 runs (51 to 52 atoms): 1 to 8 s each on one shared H100.", "search for a cluster's structures on the learned potential PET-MAD-S v1.6.0, 2 runs (51 to 52 atoms): 81 to 234 s each on 8 vCPUs (AMD EPYC).", "search for a cluster's structures on the learned potential PET-OMat-S v1.0.0, 2 runs (51 to 52 atoms): 69 to 143 s each on 8 vCPUs (AMD EPYC).", "r²SCAN+rVV10 points of a first look at a cluster (first steps chosen on PET-MAD-S v1.6.0, corrected to them), in the DFT code, 3 runs (51 to 52 atoms): 25 to 231 s each on 8 vCPUs (AMD EPYC, AMD EPYC 9755, Intel Xeon).", "r²SCAN+rVV10 points of a first look at a cluster (first steps chosen on PET-OMat-S v1.0.0, corrected to them), in the DFT code, 6 runs (51 to 52 atoms): 17 to 108 s each on 8 vCPUs (AMD EPYC, AMD EPYC 9755, Intel Xeon).", "r²SCAN+rVV10 points that relax a cluster, with the search for lower states (first steps chosen on PET-OMat-S v1.0.0, corrected to them), in the DFT code, 3 runs (51 to 52 atoms): 67 to 188 s each on 16 vCPUs (AMD EPYC, Intel Xeon).", "PBEsol points that relax a cluster, with the search for lower states (first steps chosen on PET-OMat-S v1.0.0, corrected to them), in the DFT code (52 atoms): 300 s on 16 vCPUs (Intel Xeon).", "rev-vdW-DF2 points that relax a cluster, with the search for lower states (first steps chosen on PET-OMat-S v1.0.0, corrected to them), in the DFT code (52 atoms): 58 s on 16 vCPUs (AMD EPYC).", "HSE06+D3(BJ) single point of a cluster on its slab, with the search for lower states, in the DFT code, 2 runs (51 to 52 atoms): 165 to 183 s each on 32 vCPUs (AMD EPYC).", "r²SCAN+rVV10 single points of a cluster lifted off its slab, with the search for lower states, in the DFT code (2 atoms): 67 s on 8 vCPUs (Intel Xeon).", "r²SCAN+rVV10 scan of a sheet's lattice constant in the DFT code (2 atoms): 7 s on 8 vCPUs (AMD EPYC).", "r²SCAN+rVV10 relaxation of a clean slab (50 atoms): 45 s on 16 vCPUs (AMD EPYC).", "test of whether clusters break a slab's bonds, on the learned potential PET-MAD-S v1.6.0 (54 atoms): 64 s on 4 vCPUs (Intel Xeon).", "test of whether clusters break a slab's bonds, on the learned potential PET-OMat-S v1.0.0 (54 atoms): 83 s on 4 vCPUs (AMD EPYC).", "drawing of a cluster's random starts, 14 runs (51 to 56 atoms): 3 to 6 s each on 4 vCPUs (AMD EPYC, Intel Xeon).", "r²SCAN+rVV10 points of a first look at a cluster, in the DFT code, 3 runs (51 atoms): 13 to 16 s each on 8 vCPUs (AMD EPYC).", "r²SCAN+rVV10 points that relax a cluster, with the search for lower states, in the DFT code (51 atoms): 142 s on 16 vCPUs (Intel Xeon).", "PBEsol scan of a sheet's lattice constant in the DFT code (2 atoms): 7 s on 8 vCPUs (AMD EPYC).", "PBEsol relaxation of a clean slab, 2 runs (50 atoms): 6 to 28 s each on 16 vCPUs (AMD EPYC).", "PBEsol points that relax a cluster, with the search for lower states, in the DFT code (51 atoms): 109 s on 16 vCPUs (Intel Xeon).", "rev-vdW-DF2 scan of a sheet's lattice constant in the DFT code (2 atoms): 8 s on 8 vCPUs (AMD EPYC).", "rev-vdW-DF2 relaxation of a clean slab, 2 runs (50 atoms): 8 to 46 s each on 16 vCPUs (AMD EPYC).", "rev-vdW-DF2 points that relax a cluster, with the search for lower states, in the DFT code (51 atoms): 104 s on 16 vCPUs (Intel Xeon).", "r²SCAN+rVV10 single point of a clean slab, with the search for lower states, in the DFT code (50 atoms): 43 s on 16 vCPUs (AMD EPYC).", "r²SCAN+rVV10 states of a free atom in the DFT code (1 atoms): 29 s on 8 vCPUs (AMD EPYC).", "r²SCAN+rVV10 relaxation of a bulk metal in the DFT code (2 atoms): 12 s on 8 vCPUs (AMD EPYC).", "r²SCAN+rVV10 single point of a clean slab, for its band edges, in the DFT code (50 atoms): 10 s on one H200.", "PBEsol single point of a clean slab, with the search for lower states, in the DFT code (50 atoms): 32 s on 16 vCPUs (AMD EPYC).", "PBEsol states of a free atom in the DFT code (1 atoms): 13 s on 8 vCPUs (AMD EPYC).", "PBEsol relaxation of a bulk metal in the DFT code (2 atoms): 9 s on 8 vCPUs (AMD EPYC).", "rev-vdW-DF2 single point of a clean slab, with the search for lower states, in the DFT code (50 atoms): 36 s on 16 vCPUs (AMD EPYC).", "rev-vdW-DF2 states of a free atom in the DFT code (1 atoms): 20 s on 8 vCPUs (AMD EPYC).", "rev-vdW-DF2 relaxation of a bulk metal in the DFT code (2 atoms): 12 s on 8 vCPUs (AMD EPYC).", "HSE06+D3(BJ) single point of a clean slab, with the search for lower states, in the DFT code (50 atoms): 21 s on one H100.", "HSE06+D3(BJ) states of a free atom in the DFT code (1 atoms): 50 s on 8 vCPUs (AMD EPYC).", "HSE06+D3(BJ) single point of a clean slab, for its band edges, in the DFT code (50 atoms): 11 s on one H200."]}